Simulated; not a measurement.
{"property": "segregation of a dopant, solute or vacancy to a planar fault", "host": "BAs", "host_structure": "zinc-blende", "fault": "coherent twin boundary on (1 1 1)", "guest": "O on a site of As, at a charge of +1", "series": ["Guests on sites of As at the coherent twin boundary on (1 1 1) in zinc-blende BAs"], "definition": "A segregation energy is that of the cell with the guest at a site, less that with it at the reference, 7.3 Å from the fault's middle. A negative one means that the fault binds the guest. The twin is a rotated one, which keeps the crystal's polarity. The cell has a uniform background of opposite charge, and no free carriers. The record is for this charge alone, which needn't be the stable one. The fault is polar: in r²SCAN an electron's potential energy steps by −0.027 eV across it, as the height rises towards the cation face. So a positive guest lies 0.027 eV higher anywhere above the fault, until free carriers screen the step. Its energies are shifted to count from the crystal on the other side, with the repeated cell's own field taken out. Every method takes r²SCAN's step, so they agree more than they otherwise would. ", "method": "r²SCAN in VASP 6.6.1, with plane waves and PAW, in a fixed periodic cell of 288 sites, in which the faults lie 17 Å apart and the guest 11.7 Å from its images. The learned potential PET-MAD, which knows no charge, relaxed 24 starts, with the guest or its neighbours pushed off each site. r²SCAN relaxed every atom, from each ideal site and from a form off it, and from six pushes of the guest or a neighbour, shaken and without symmetry. It took the PAW files As, B and O, and our own optimiser moved the atoms. Any Bader charges are critic2's, on VASP's grid, and any moments are within the PAW spheres. The plane waves had a cutoff of 500 eV, with Gaussian smearing of 0.01 eV, and energies are taken to zero width. The k-mesh was 2×2×1, shifted off Γ. Each final structure was run with and without spin, unless it had closed shells and a gap of over 0.4 eV, and the lower state kept. HSE06 and PBEsol repeated the main sites as single points on r²SCAN's structures, at 500 and 500 eV. The structures were scaled by 0.998 for PBEsol, which brings the pure host to that functional's own volume. HSE06 began from r²SCAN's spin, at the one k-point (¼, ¼, ¼) and with a coarser grid for the orbitals, and its energies add r²SCAN's change from those to its own mesh and grid. There is no spin–orbit coupling, and no vibration or temperature. Neighbours are listed out to 2.53 Å, or to 1.22 times the nearest one's distance if that is more. The clean fault's and the perfect crystal's values are from smaller cells, with their own meshes and cutoffs. VASP's warning BRMIX is harmless where it comes from starting a charged cell with neutral atoms' densities.", "known_errors": "No segregation energy has been checked against a measurement. Wider or longer cells moved ten guests' energies by 0.003 eV (3%) on average, and at most by 0.019. A search with about three times the starts, and harder shakes, changed one of 32 cases drawn at random by over 0.01 eV: an interstitial H, by 0.08. None of those guests had a lone pair. Any checks and tests that are quoted were made in another program, our DFT code, on like cells. On 33 cases in semiconductors, the two programs' segregation energies differed on average by 0.005 eV (2%) in r²SCAN and 0.004 (2%) in HSE06, and at most by 0.04 of 1.5 eV.", "segregation_energy_on_the_site_nearest_the_fault's_middle_eV": {"r2SCAN": -0.005, "HSE06": 0.012, "PBEsol": -0.004}, "agreement": "A method is within 0.01 of zero, so the sign is unsure. They span 0.017, or 243% of their mean size.", "sites": [{"height_ang": 1.05, "segregation_energy_eV": {"r2SCAN": -0.005, "HSE06": 0.012, "PBEsol": -0.004}, "r2SCAN": {"without_the_guest": {"stacking": "hexagonal", "neighbours_ang": "3 B at 2.074, 1 B at 2.094"}, "neighbours_ang": "2 B at 1.478", "move_off_the_site_ang": 0.57, "bader_charge_e": -1.6, "gap_on_a_mesh_that_misses_the_band_edges_eV": 0.35}}, {"height_ang": -1.74, "segregation_energy_eV": {"r2SCAN": 0.067, "HSE06": 0.082, "PBEsol": 0.058}, "r2SCAN": {"without_the_guest": {"stacking": "cubic", "neighbours_ang": "4 B at 2.073"}, "neighbours_ang": "2 B at 1.477", "move_off_the_site_ang": 0.56, "bader_charge_e": -1.6, "gap_on_a_mesh_that_misses_the_band_edges_eV": 0.27}}, {"height_ang": 3.81, "segregation_energy_eV": {"r2SCAN": 0.056}, "r2SCAN": {"without_the_guest": {"stacking": "cubic", "neighbours_ang": "4 B at 2.071"}, "neighbours_ang": "1 B at 1.473, 1 B at 1.483", "move_off_the_site_ang": 0.56, "bader_charge_e": -1.6, "gap_on_a_mesh_that_misses_the_band_edges_eV": 0.25}}, {"height_ang": -4.5, "segregation_energy_eV": {"r2SCAN": -0.002}, "r2SCAN": {"without_the_guest": {"stacking": "cubic", "neighbours_ang": "4 B at 2.073"}, "neighbours_ang": "1 B at 1.473, 1 B at 1.483", "move_off_the_site_ang": 0.56, "bader_charge_e": -1.6, "gap_on_a_mesh_that_misses_the_band_edges_eV": 0.25}}, {"height_ang": 6.57, "segregation_energy_eV": {"r2SCAN": 0.033}, "r2SCAN": {"without_the_guest": {"stacking": "cubic", "neighbours_ang": "4 B at 2.073"}, "neighbours_ang": "1 B at 1.473, 1 B at 1.482", "move_off_the_site_ang": 0.56, "bader_charge_e": -1.6, "gap_on_a_mesh_that_misses_the_band_edges_eV": 0.25}}, {"height_ang": -7.26, "role": "the reference", "stands_at_eV": 0.0, "r2SCAN": {"without_the_guest": {"stacking": "cubic", "neighbours_ang": "4 B at 2.073"}, "neighbours_ang": "1 B at 1.473, 1 B at 1.483", "move_off_the_site_ang": 0.56, "bader_charge_e": -1.6, "gap_on_a_mesh_that_misses_the_band_edges_eV": 0.25}}], "clean_fault_r2SCAN": {"energy_mJ_per_m2": 15.7, "expansion_along_the_normal_ang": 0.021, "volume_for_each_site_ang3": 13.73}, "perfect_crystal_r2SCAN": {"space_group": "F-43m (216)", "unstrained_cell_to_which_the_indices_refer": {"a_ang": 4.787, "b_ang": 4.787, "c_ang": 4.787, "alpha": 90.0, "beta": 90.0, "gamma": 90.0}, "bulk_modulus_at_fixed_shape_and_sites_GPa": 142, "unstrained_gap_on_its_own_denser_mesh_eV": 1.4}, "structures_r2SCAN": {"about": "The atoms are those nearest the guest, in Å from it, with z along the fault's normal.", "cell_ang": [[10.154, -5.862, 0.0], [0.0, 11.725, 0.0], [0.0, 0.0, 33.204]], "at_a_height_of_1.05_ang": ["O 0.000 0.000 0.000", "B 1.106 0.908 0.372", "B -0.234 -1.411 0.372", "B -0.398 0.230 -2.752", "B -2.394 1.382 0.497", "As 2.969 0.202 -0.322", "As 1.309 -2.673 -0.322", "As 1.267 1.176 2.451", "As -0.385 -1.685 2.451", "As -2.025 -2.567 -0.320", "As 1.210 3.038 -0.320", "As -2.099 1.212 2.476", "B 3.010 -1.738 0.374", "B 1.293 -0.747 3.186", "As 1.313 1.220 -3.118", "As -0.400 -1.747 -3.118", "As -3.812 0.217 -0.331", "As -2.094 3.193 -0.331"], "at_the_reference": ["O 0.000 0.000 0.000", "B 1.107 -0.640 0.732", "B -0.221 0.126 -1.461", "B -0.403 2.522 1.133", "B -2.389 -0.916 1.133", "As 2.969 0.239 0.285", "As 1.275 -2.693 0.285", "As 1.331 1.185 -2.414", "As -0.362 -1.748 -2.413", "As 1.200 -0.695 2.955", "As -1.997 1.151 -2.312", "As 1.314 3.173 0.309", "As -2.093 -2.727 0.309", "B 3.039 0.232 -1.771", "B 1.317 -2.751 -1.771", "As -2.121 3.171 0.317", "B 2.981 2.179 1.017", "As -3.809 0.248 0.317", "As -0.421 2.191 3.114", "As -2.110 -0.734 3.114", "B -0.398 -3.675 1.017"]}, "run_times": ["r²SCAN relaxation of the perfect crystal, in VASP (2 atoms): 78 s on 16 vCPUs (AMD EPYC).", "r²SCAN relaxation of a fault, with single points of it and of the perfect crystal, in VASP, 2 runs (24 to 52 atoms): 210 to 814 s each on 32 vCPUs (AMD EPYC).", "a search of a guest's sites and forms on the learned potential PET-MAD (288 atoms): 193 s on 16 vCPUs (AMD EPYC).", "r²SCAN runs of the wide cell without a guest, in VASP, 2 runs (288 atoms): 1,453 to 4,587 s each on 32 vCPUs (AMD EPYC, Intel Xeon).", "r²SCAN relaxation and single point of a guest at one site, in VASP, 48 runs (288 atoms): 11,872 to 44,936 s each on 32 vCPUs (AMD EPYC, Intel Xeon).", "HSE06 single points on r²SCAN's structures, in VASP, 3 runs (288 atoms): 5,489 to 13,467 s each on 32 vCPUs (AMD EPYC, Intel Xeon).", "PBEsol search for the perfect crystal's volume, in VASP (2 atoms): 12 s on 16 vCPUs (AMD EPYC).", "PBEsol single points on r²SCAN's structures, in VASP, 3 runs (288 atoms): 2,930 to 3,658 s each on 32 vCPUs (AMD EPYC, Intel Xeon)."]}